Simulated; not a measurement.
{"fragment": "H", "formula": "H", "covered_by": "O*, about 10.8 a nm²", "face": "CoSi₂(111)", "about": "Part of a network of reactions for the thermal atomic layer deposition of CoSi2 on itself. The slab was cut from the crystal at rev-vdW-DF2's lattice (a = 5.349 Å), and is 10.7 Å thick, with its lowest 50% of atoms held and Si outermost. In rev-vdW-DF2 it had the lowest surface energy of 18 endings of 9 low-index faces that aren't polar, each in its smallest cell, at chemical potentials midway between those of the film's equilibria with its two neighbouring solids. In rev-vdW-DF2's tests of this slab with Cl, CO and an adatom, a finer k-mesh than the energies' moved an energy of adsorption by up to 0.02 eV (1.6%), a wider cell (where the site was the same) by 0.01 eV (1.2%), and more held layers by 0.09 eV (7.5%), where the percentages are of those energies' mean size.", "method": "Plane-wave PAW DFT. rev-vdW-DF2 made the structures and vibrations, from starts that learned potentials proposed, and r²SCAN+rVV10, optB88-vdW and RPBE are single points on those structures. optB88-vdW is close kin to rev-vdW-DF2, so their agreement shows little. RPBE has no dispersion, so it binds large fragments too weakly, to the slab and to each other. A star marks what is adsorbed. Energies are electronic, with no zero-point energy unless they say so. PET-MAD ran with D3 dispersion.", "no_result": "In DFT no start left it on the surface with the layer and the slab whole, and with no bond to a spectator that would count here as another species. That doesn't show that it can't bind.", "run_times": ["a search for a fragment's layers with the learned potential PET-MAD (126 atoms): 4,763 s on 16 vCPUs (AMD EPYC).", "anneals by molecular dynamics, and relaxations with a learned potential, and not DFT (120 atoms): 95 s on one shared H100.", "relaxations with a learned potential, and not DFT, 2 runs (120 to 121 atoms): 2 to 3 s each on one shared H100.", "rev-vdW-DF2 relaxation of a slab, 6 runs (120 to 121 atoms): 64 to 260 s each on 16 vCPUs (AMD EPYC).", "rev-vdW-DF2 single point on a slab, with a search for lower electronic states, 3 runs (120 atoms): 34 to 353 s each on 16 vCPUs (AMD EPYC).", "a search for a fragment's poses with the learned potential PET-MAD (109 atoms): 80 s on 16 vCPUs (Intel Xeon).", "a search for a fragment's poses among spectators with the learned potential PET-MAD (121 atoms): 839 s on 16 vCPUs (AMD EPYC).", "r²SCAN+rVV10 single point on a slab, with a search for lower electronic states (120 atoms): 194 s on 16 vCPUs (AMD EPYC).", "optB88-vdW single point on a slab, with a search for lower electronic states (120 atoms): 50 s on 16 vCPUs (AMD EPYC).", "RPBE single point on a slab, with a search for lower electronic states (120 atoms): 56 s on 16 vCPUs (AMD EPYC)."]}